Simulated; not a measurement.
{"formula": "CrPd2", "space_group": "Pnma", "property": "magnetic ground state among collinear orders", "method": {"name": "r²SCAN", "program": "dft", "known_error": "On metals of V to Ni other than oxides and halides in our tests, it told rightly whether a magnet has a net moment or is an antiferromagnet in 82 of 96, made strong magnets' net moments 14% too large on average, and gave moments to 13 of 22 that have no magnetic order. Its competing phases and elements may have used any of our builds. Put on one zero, their energies agreed within 0.13 meV per atom in nine of ten, but about one magnetic run in fifty ended in another state."}, "notes": ["The moments are spins alone, and a site's is that within a sphere whose radius is about 0.4 of its atom's shortest bond.", "A label such as Pd1 counts that element's sites, in the structure's order.", "Plain r²SCAN's moments in the antiferromagnetic metals that we tested were about right where the measured ones are large, but 1 to 2 μB too high where those are about 2 μB or less. Plain r²SCAN also gives moments, small or large, to many metals that have no magnetic order.", "r²SCAN's large moments on Cr made several metals' volumes over 5% too large in our tests."], "caution": "Some of these results are doubtful; see the notes after them.", "structure": {"cell": {"a": 5.467, "b": 3.963, "c": 8.175}, "sites": [["Cr", "4c", 0.1429, 0.25, 0.0915], ["Pd", "4c", 0.1014, 0.25, 0.7596], ["Pd", "4c", 0.1407, 0.25, 0.4223]], "relaxed_in": "r²SCAN", "starting_structure": "a guess, made by putting other elements into another crystal's structure, and relaxing or resizing it with learned potentials"}, "values": {"magnetic_order": "antiferromagnetic", "kind_of_order_is_decided_in_this_method": true, "net_moment_μB_per_formula_unit": 0.0, "site_moments_μB": {"Cr": [3.37, -3.37], "Pd1": [0.05, -0.05], "Pd2": [0.04, -0.04]}, "list_of_orders": [{"order": "the ground state's order (spins opposed in half of the Cr–Cr pairs at 3.03 Å, all at 3.73 Å and all at 6.23 Å)", "energy_meV_per_magnetic_atom": -160}, {"order": "spins opposed in half of the Cr–Cr pairs at 3.03 Å, all at 3.73 Å and none at 6.23 Å", "energy_meV_per_magnetic_atom": -148}, {"order": "spins opposed in all of the Cr–Cr pairs at 3.03 Å, none at 3.73 Å and none at 6.23 Å", "energy_meV_per_magnetic_atom": -141}, {"order": "spins opposed in all of the Cr–Cr pairs at 3.03 Å, all at 3.73 Å and all at 6.23 Å", "energy_meV_per_magnetic_atom": -109}, {"order": "parallel spins", "energy_meV_per_magnetic_atom": 0}]}, "ground_state": {"method": "r²SCAN", "program": "dft", "energy_above_hull_meV_per_atom": 0}, "notes_on_the_results": {"notes": ["By their coarse meshes of k-points, the list's energies can be several meV off.", "Learned potentials relaxed some other structures of this formula and put them higher, and DFT didn't calculate them, so one may still be lower.", "Spins are opposed in half of the Cr–Cr pairs at 2.93 Å and in all at 3.77 Å.", "This is the lowest state found from 12 collinear starts. The list's distances and energies, per Cr, are from rougher runs with fewer k-points, on the structure relaxed from parallel spins. With the two compared states relaxed and with the full k-points, this state lies 173 meV per Cr below parallel spins. The list leaves out further states, from −91 up.", "In its magnetic order, a distortion shifts atoms by up to 0.02 Å, which is averaged out in the structure that is given."]}}